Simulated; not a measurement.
{"property": "local vibrational modes of a defect", "host": "monoclinic ZrO₂", "formula": "ZrO2", "defect": "Cl on a site of O", "symbol": "Cl_O", "charge": "-1", "space_group_of_the_host": "P2_1/c", "series": ["Local modes of an atom on a site of O in monoclinic ZrO₂", "Local modes of Cl_O in monoclinic ZrO₂, by charge", "Local modes of Cl_O(-1) across hosts"], "method": "Every value is calculated by DFT, and not measured, in the plane-wave PAW program VASP 6.6.1, and is in the meta-GGA r²SCAN unless it's under another method's name. The cell has 72 sites, on the lattice of r²SCAN in our DFT code, with one mean-value k-point, a cutoff of 500 eV and the PAW files Cl_GW, O_GW_new and Zr_sv_GW. Its charge has a uniform background, and its forces no correction for that. Each run began with a rough one in PBEsol, from neutral atoms, whose mismatch in charge can set off a BRMIX warning there. The form and spin that it starts from were the lowest at this charge in HSE06, in a search of many sites, shapes and spins in our DFT code, on an earlier build, in which this charge is stable for some Fermi levels. That leaves out states whose carrier spreads into the host's bands. Such a search misses a lower form in about 4% of cases. r²SCAN relaxed that start, and moved the light atom (Cl#1) by ±0.02 Å along three axes. The other force constants began as the perfect supercell's in r²SCAN, with guessed springs for new bonds. Those that a local mode needs were then calculated, by further moves along it, until at least 95% of it lay along calculated moves. That analysis is by our own code. To compare methods, the screened hybrid HSE06 and the GGAs PBEsol and RPBE were each set to relax the defect in that cell, and to move one light atom there along its stiffest axis. All keep that one lattice. Each method's own would change its values. There is no dispersion term, spin–orbit coupling, temperature or zero-point expansion of the lattice.", "lab_check": "For modes of heavier atoms, r²SCAN passed a check against 45 measured lines in semiconductors, with none in an oxide. It found no mode for one. Its harmonic values of the rest were 2.0% off on average and 9% at worst, and its changes between defects in one host were 8% off, with the right sign in 269 of the 270 that were over 3%. HSE06 was about 2% off, and PBEsol and RPBE 3 to 4% too low. Over both H and heavier atoms, 45 isotope shifts were 4.6% off. Most of the measured lines were read in abstracts, reviews and tables, and no mode in a gap of the host's bands was among them.", "known_error": "In 95 defects in oxides, nitrides and other crystals with wide gaps, a cell of about twice this size changed local modes by 0.5% on average and 2.6% at most, but for one that relaxed otherwise. A 2×2×2 k-mesh changed those of about 120 defects by 0.2% on average and 3% at most. Harder PAW files at 950 eV changed 115 defects' modes by 0.5% on average and 7% at most. Moving every atom changed three defects' by at most 0.2%. A mode near a band's edge can count as local in one cell and not in another, and one can be missed if it's weakly localised, above all in a gap, or if it lies mostly on a displaced neighbour. Under 1,000 cm⁻¹ HSE06's values, which come from its forces, are now and then rough. ", "definitions": "A local mode here lies outside the perfect crystal's phonon bands (over 1% above their top, or in a gap and 2.5% clear of them), and has at least 30% of its kinetic energy on the light atoms and their neighbours. The defect's other atoms may have modes of their own, which are given apart, and only where they were calculated and lie over 2% above the bands. The point group is that of the atoms within about 3 Å of the defect, to 0.05 Å. Modes that it makes degenerate are given as one, at their mean, since the cell's shape and its k-points can split them, and can lower the point group too. Wavenumbers are harmonic unless they're called anharmonic, and are for each element's commonest isotope. Whether a mode shows in infrared absorption or Raman scattering isn't calculated. A light atom's force constants and own wavenumbers are with every other atom held, along its three principal axes, and aren't lines of a spectrum. Its quartiles are those of the wavenumbers among which its kinetic energy along that axis is shared once all atoms move. Inside the host's bands these are rough, since they rest mostly on the perfect crystal's force constants, and are no sharp lines. A small v is a vacancy.", "notes": ["In the search this charge was stable over less than 0.15 eV of Fermi levels in HSE06 and not stable in r²SCAN, so it may not occur in equilibrium.", "In its shape's description a list of an atom's neighbours stops at twelve, so more can lie within its range of lengths."], "structure_in_r²SCAN": {"shape": "One Cl lies 0.69 Å from a 3-fold site of O, with 3 Zr at 2.44 to 2.64 Å and 9 O at 2.63 to 3.07 Å.", "point_group": "C1", "atoms_Å": {"Cl#1": "0.000 0.000 0.000", "Zr#2": "1.168 -2.132 -0.232", "Zr#3": "-2.241 0.919 0.325", "O#4": "-0.855 2.455 -0.379", "Zr#5": "0.609 0.338 2.545", "O#6": "2.081 -0.880 1.483", "O#7": "0.412 -1.467 -2.250", "O#8": "-1.200 1.350 2.158", "O#9": "1.673 1.872 1.289", "O#10": "-2.596 -0.722 -1.179", "O#11": "2.642 -0.806 -1.145", "O#12": "-0.715 -2.883 -0.383"}, "largest_force_left_eV/Å": 0.006}, "electrons_in_r²SCAN": {"net_spin_μB": 0, "least_gap_within_one_spin_at_the_k_point_eV": 0.35, "energies_of_other_net_spins_above_it_unrelaxed_eV": {"2 μB": 0.3}}, "top_of_the_host's_phonon_bands_in_r²SCAN": "806 cm⁻¹, from the force constants of a perfect cell of 144 sites. Those lack the long-range field of the longest longitudinal optical waves, which may lie higher, or in a gap. Without that field a gap among the optical bands can also close, and a mode in it then isn't listed.", "local_modes": "In r²SCAN none was found about Cl#1, whose motion is shared among the host's own modes, or only weakly localised.", "light_atoms_in_r²SCAN": [{"atom": "Cl#1", "neighbours_Å": {"Zr#2": 2.442, "Zr#3": 2.444, "O#4": 2.627, "Zr#5": 2.638, "O#6": 2.703, "O#7": 2.718, "O#8": 2.814, "O#9": 2.822, "O#10": 2.941, "O#11": 2.99, "O#12": 2.995}, "principal_axes": [{"axis": "-0.69 0.71 0.13", "force_constant_eV/Å²": 23.6, "own_wavenumber_cm⁻¹": 429, "quartiles_cm⁻¹": [410, 430, 470]}, {"axis": "0.56 0.41 0.72", "force_constant_eV/Å²": 9.47, "own_wavenumber_cm⁻¹": 271, "quartiles_cm⁻¹": [210, 250, 290]}, {"axis": "-0.46 -0.57 0.68", "force_constant_eV/Å²": 4.46, "own_wavenumber_cm⁻¹": 186, "quartiles_cm⁻¹": [120, 150, 190]}]}], "own_wavenumber_of_Cl#1_along_its_stiffest_axis": {"by_method_cm⁻¹": {"r²SCAN": 429, "HSE06": 430, "PBEsol": 419, "RPBE": 417}, "methods'_range_as_%_of_their_mean": 3.0}, "bonds_by_method_Å": {"mean from Cl#1 to Zr#2 and Zr#3": {"r²SCAN": 2.443, "HSE06": 2.439, "PBEsol": 2.438, "RPBE": 2.448}}, "host_crystal": {"primitive_cell_Å": ["5.1534 0.0000 -0.0098", "0.0000 5.2249 0.0000", "-0.8617 0.0000 5.2606"], "supercell_matrices": {"72 sites": [[-1, 1, 1], [-1, -1, 1], [1, 0, 2]]}}, "run_times": ["r²SCAN relaxation, force constants and local modes, in VASP, in the small cell (72 atoms): 1,302 s on 16 vCPUs (Intel Xeon).", "HSE06 relaxation and displacements, in VASP, in the small cell (72 atoms): 3,255 s on 32 vCPUs (Intel Xeon).", "PBEsol relaxation and displacements, in VASP, in the small cell (72 atoms): 481 s on 16 vCPUs (AMD EPYC).", "RPBE relaxation and displacements, in VASP, in the small cell (72 atoms): 658 s on 16 vCPUs (AMD EPYC).", "r²SCAN single point at another spin, in VASP, in the small cell (72 atoms): 215 s on 16 vCPUs (AMD EPYC)."]}